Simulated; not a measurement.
{"material": "P4₂/nmc ZrO₂(001) on Pna2₁ ZnSiN₂(010)", "family": "junctions of semiconductors and insulators", "design": {"substrate": "ZnSiN2", "film": "ZrO2 P4_2/nmc", "fit": 1}, "method": "One abrupt interface between two stoichiometric slabs in vacuum, at 0 K, with the film strained to the substrate. Indices are on the axes of each space group's standard setting. Each crystal was relaxed beforehand in r²SCAN+rVV10 in VASP. The learned potential PET-MAD ranked its faces and endings, and with D3 chose the arrangement, and but for magnetic metals and some other magnets set the film's thinning and inner displacements and each slab's far face, which DFT holds as they are. r²SCAN+rVV10 in our DFT code (PAW, 480 eV, dipole correction) relaxed up to 6 Å on each side of the interface, and the same atoms of each slab alone, for up to three pairs of endings. The values are those of the pair with the highest work of separation less the cost of its two cuts, which is the potential's less what the bare slabs gain in DFT. Band edges are those of the unstrained bulk crystals in HSE06, plus any spin–orbit shift from r²SCAN in VASP, lined up by the atoms' potentials in each slab's middle, and followed to the interface along any field there.", "check_against_measurements": {"summary": "The valence offsets were compared with published measurements on 103 pairs, whatever face was measured, and the conduction offsets on 40, many of them derived from measured gaps. They were 0.91 and 0.93 eV off (root mean square). Half of the valence offsets were within 0.38 eV, but 19 missed by over 1 eV, and the worst by 3.9 eV. Sorted afterwards, those with a face that is said to be made neutral by a partly filled plane, or with a warning of a field, did no better than predicting no change, and those with a gap of over 6 eV were about 1.2 eV off. The work and the dipole are unchecked. About a fifth of the library was added after this comparison: most of its magnets, ordered alloys and semimetals, every crystal of over 24 atoms, and those with Pr, Nd or a noble gas.", "properties": {"valence offset": {"bar": "missed, with a mean error in a change of 0.92 eV, against a bar of 0.35 and 1.76 for predicting no change", "least_change_taken_as_resolved": "0.95 eV"}, "conduction offset": {"bar": "missed, with a mean error in a change of 0.70 eV, against a bar of 0.35 and 1.42 for predicting no change", "least_change_taken_as_resolved": "0.95 eV"}}}, "warnings": ["Nothing tests how far the two crystals would react in time, or whether this interface could be grown. Other faces, endings or oxygen contents can give very different values."], "caution": "Some of these results are doubtful; see the notes after them.", "substrate": {"formula": "ZnSiN2", "space_group": "Pna2_1", "lattice_lengths_A": [5.229, 6.244, 5.019], "face": "(010)", "cells_in_the_ending": 1, "outer_planes_before_relaxing": "ZnSiN, N at 0.3 Å, ZnSiN at 1.7 Å, N at 1.9 Å", "on_the_relaxed_bare_face": "each element's outermost atom lies at a depth of 0.0 Å for N, 0.3 Å for Zn and 0.5 Å for Si", "hse06_gap_eV": 4.88, "r2scan_rvv10_gap_without_spin_orbit_coupling_eV": 3.86, "spin_orbit_coupling_included": true, "bare_ionisation_energy_eV": 7.28, "bare_electron_affinity_eV": 2.41}, "film": {"formula": "ZrO2", "space_group": "P4_2/nmc", "lattice_lengths_A": [3.596, 3.596, 5.201], "face": "(001)", "cells_in_the_ending": 1, "outer_planes_before_relaxing": "O, Zr at 1.0 Å, O at 2.1 Å, O at 2.6 Å", "on_the_relaxed_bare_face": "each element's outermost atom lies at a depth of 0.0 Å for O and 0.9 Å for Zr", "note": "The lattice lengths are the unstrained crystal's, and the bare levels the strained film's.", "hse06_gap_eV": 5.69, "r2scan_rvv10_gap_without_spin_orbit_coupling_eV": 4.58, "spin_orbit_coupling_included": true, "bare_ionisation_energy_eV": 8.85, "bare_electron_affinity_eV": 3.16}, "fit": "2 cells of ZrO₂(001) on 1 of ZnSiN₂(010), with [1-10] along [001], in 26.2 Å² and 90 atoms; the film is strained by +2.8% and −1.3% in the plane and +0.1% along its normal", "values": {"valence_offset_eV": -1.61, "conduction_offset_eV": -0.8, "work_of_separation_J_per_m2": 3.22, "shortest_distance_across_A": 1.65, "interface_dipole_eV": -0.05, "alignment": "staggered (type II), with the lower conduction edge in ZrO₂ and the higher valence edge in ZnSiN₂"}, "standard_errors": {}, "definitions": {"valence_offset_eV": "The film's valence edge less the substrate's.", "conduction_offset_eV": "The film's conduction edge less the substrate's.", "work_of_separation_J_per_m2": "The energy to part the interface into two relaxed slabs, with the film still strained.", "shortest_distance_across_A": "The shortest distance between an atom of the substrate and one of the film.", "interface_dipole_eV": "How far joining raises the film's levels against the substrate's, from where a common vacuum level puts them."}, "search": ["the learned potential PET-MAD, with D3's dispersion, relaxed 32 placings of 2 pairs of endings, and has a work of separation of 3.18 J/m² for this one", "ZnSiN₂ ends, before relaxing and in one cell of its face, in ZnSiN, N at 0.3 Å, ZnSiN at 1.7 Å, N at 1.9 Å", "ZrO₂ ends, before relaxing and in one cell of its face, in O, Zr at 1.0 Å, O at 2.1 Å, O at 2.6 Å"], "other_endings": ["in the same DFT with ZnSiN₂ ending in another arrangement of the same planes, which ranks 0.18 J/m² behind: valence offset −1.25 eV, conduction offset −0.44 eV, dipole +0.35 eV and work of separation 3.13 J/m², with a bare ionisation energy of 7.25 eV for ZnSiN₂ and O–Si nearest across (its joined cell's furthest atom, of O, moved 1.10 Å)"], "bonding": "shortest distance across 1.65 Å (O–Si, the film's atom first); contacts within 1.17 times their covalent radii and 0.7 Å of both atoms' shortest: O–Si 3.8 per nm² at 1.65 Å, O–Zn 3.8 per nm² at 1.93 Å, Zr–N 7.6 per nm² at 2.12–2.37 Å", "structure": {"cell_A": [[5.019, 0.0, 0.0], [0.0, 5.229, 0.0], [0.0, 0.0, 50.4]], "symbols": "N Si Zn N N Zn Si N N Si Zn N N Zn Si N N Si Zn N N Zn Si N N Si Zn N N Zn Si N N Si Zn N N Zn Si N N Si Zn N N Zn Si N O Zr O O Zr O O Zr O O Zr O O Zr O O Zr O O Zr O O Zr O O Zr O O Zr O O Zr O O Zr O O Zr O O Zr O", "substrate_atoms": 48, "positions_from_the_learned_potential_A": [[3.02, 2.12, 7.2], [2.42, 0.68, 7.71], [4.9, 2.08, 7.49], [0.8, 0.33, 7.6], [3.3, 4.92, 8.79], [2.5, 3.09, 8.88], [0.02, 4.84, 8.96], [0.48, 3.18, 9.13], [0.47, 0.56, 10.37], [5.01, 2.24, 10.53], [2.51, 0.45, 10.57], [3.27, 2.33, 10.68], [0.77, 2.91, 11.93], [5.02, 4.79, 12.09], [2.5, 2.99, 12.08], [2.99, 4.67, 12.25], [2.99, 2.05, 13.48], [2.51, 0.38, 13.64], [0.0, 2.18, 13.65], [0.77, 0.29, 13.81], [3.28, 4.94, 15.04], [2.51, 3.05, 15.2], [5.02, 4.85, 15.21], [0.48, 3.18, 15.37], [0.48, 0.56, 16.6], [5.02, 2.23, 16.77], [2.51, 0.44, 16.77], [3.28, 2.32, 16.93], [0.77, 2.91, 18.16], [0.0, 4.79, 18.32], [2.51, 2.99, 18.33], [2.99, 4.67, 18.5], [2.99, 2.05, 19.71], [2.51, 0.38, 19.89], [0.0, 2.18, 19.9], [0.77, 0.3, 20.03], [3.28, 4.94, 21.29], [2.51, 3.05, 21.43], [5.01, 4.86, 21.44], [0.48, 3.19, 21.62], [0.49, 0.58, 22.81], [5.01, 2.24, 23.01], [2.51, 0.41, 23.07], [3.27, 2.29, 23.1], [0.75, 2.92, 24.44], [4.97, 4.8, 24.45], [2.51, 2.99, 24.49], [3.01, 4.6, 24.74], [1.13, 3.95, 43.2], [2.39, 0.03, 42.27], [3.64, 3.96, 41.35], [1.13, 3.95, 40.59], [2.37, 2.63, 39.63], [3.64, 3.92, 38.64], [1.13, 3.92, 38.01], [2.38, 0.01, 37.02], [3.63, 3.93, 35.99], [1.13, 3.93, 35.44], [2.38, 2.62, 34.41], [3.64, 3.93, 33.39], [1.13, 3.93, 32.84], [2.38, 0.01, 31.81], [3.68, 3.99, 30.71], [1.14, 3.82, 30.14], [2.52, 2.73, 29.08], [3.85, 3.91, 28.0], [1.41, 3.71, 27.4], [2.49, 0.1, 26.68], [3.08, 2.09, 25.75], [3.64, 1.34, 43.2], [4.9, 2.65, 42.27], [1.13, 1.34, 41.35], [3.64, 1.34, 40.59], [4.88, 0.02, 39.63], [1.13, 1.31, 38.64], [3.64, 1.3, 38.01], [4.89, 2.62, 37.02], [1.12, 1.32, 35.99], [3.63, 1.32, 35.44], [4.89, 0.01, 34.41], [1.13, 1.31, 33.39], [3.64, 1.31, 32.84], [4.89, 2.62, 31.81], [0.96, 1.15, 30.86], [3.53, 1.37, 30.32], [4.86, 0.1, 29.34], [1.27, 1.27, 28.24], [3.8, 1.23, 27.89], [0.04, 2.37, 26.67], [0.65, 0.6, 25.91]], "relaxed_positions_A": [[3.02, 2.12, 7.2], [2.42, 0.68, 7.71], [4.9, 2.08, 7.49], [0.8, 0.33, 7.6], [3.3, 4.92, 8.79], [2.5, 3.09, 8.88], [0.02, 4.84, 8.96], [0.48, 3.18, 9.13], [0.47, 0.56, 10.37], [5.01, 2.24, 10.53], [2.51, 0.45, 10.57], [3.27, 2.33, 10.68], [0.77, 2.91, 11.93], [5.02, 4.79, 12.09], [2.5, 2.99, 12.08], [2.99, 4.67, 12.25], [2.99, 2.05, 13.48], [2.51, 0.38, 13.64], [0.0, 2.18, 13.65], [0.77, 0.29, 13.81], [3.28, 4.94, 15.04], [2.51, 3.05, 15.2], [5.02, 4.85, 15.21], [0.48, 3.18, 15.37], [0.48, 0.56, 16.6], [5.02, 2.23, 16.77], [2.51, 0.44, 16.77], [3.28, 2.32, 16.93], [0.77, 2.91, 18.16], [0.0, 4.79, 18.32], [2.51, 2.99, 18.33], [2.99, 4.67, 18.5], [2.99, 2.05, 19.72], [2.51, 0.38, 19.89], [0.0, 2.18, 19.9], [0.77, 0.29, 20.04], [3.28, 4.94, 21.29], [2.51, 3.05, 21.43], [5.01, 4.86, 21.44], [0.48, 3.19, 21.64], [0.49, 0.58, 22.82], [5.0, 2.24, 23.02], [2.51, 0.4, 23.06], [3.26, 2.29, 23.13], [0.74, 2.92, 24.47], [4.96, 4.8, 24.45], [2.5, 2.98, 24.51], [3.0, 4.6, 24.77], [1.13, 3.94, 43.2], [2.38, 0.02, 42.27], [3.64, 3.94, 41.35], [1.13, 3.94, 40.59], [2.36, 2.62, 39.64], [3.64, 3.91, 38.65], [1.13, 3.91, 38.01], [2.37, -0.0, 37.02], [3.63, 3.92, 36.0], [1.12, 3.92, 35.45], [2.37, 2.61, 34.42], [3.63, 3.91, 33.39], [1.12, 3.91, 32.84], [2.37, -0.0, 31.82], [3.68, 3.99, 30.73], [1.16, 3.84, 30.17], [2.52, 2.73, 29.09], [3.85, 3.91, 28.02], [1.4, 3.72, 27.44], [2.49, 0.1, 26.7], [3.07, 2.09, 25.78], [3.64, 1.32, 43.2], [4.89, 2.63, 42.27], [1.13, 1.33, 41.35], [3.64, 1.32, 40.59], [4.87, 0.0, 39.64], [1.13, 1.3, 38.65], [3.64, 1.29, 38.01], [4.88, 2.61, 37.02], [1.12, 1.3, 36.0], [3.63, 1.3, 35.45], [4.88, -0.0, 34.42], [1.12, 1.3, 33.39], [3.63, 1.3, 32.84], [4.88, 2.61, 31.82], [0.98, 1.16, 30.86], [3.54, 1.36, 30.34], [4.87, 0.09, 29.34], [1.27, 1.27, 28.26], [3.79, 1.24, 27.9], [0.04, 2.36, 26.67], [0.64, 0.59, 25.93]], "largest_force_eV_per_A": 0.007}, "notes_on_the_results": {"warnings": ["The joined cell has rearranged, moving an atom of O in ZrO₂ by 1.9 Å, and another search could end elsewhere."]}, "run_times": ["structure search with the learned potential PET-MAD and D3 (90 atoms): 312 s on 16 vCPUs (AMD EPYC).", "r²SCAN+rVV10 potentials and edges of a bulk crystal in our DFT code, 2 runs (6 to 16 atoms): 4 to 5 s each on 16 vCPUs (AMD EPYC).", "HSE06 band edges of a bulk crystal in our DFT code, 2 runs (6 to 16 atoms): 6 to 12 s each on 16 vCPUs (AMD EPYC, Intel Xeon).", "r²SCAN+rVV10 relaxation of a slab in our DFT code, 5 runs (42 to 90 atoms): 29 to 304 s each on 16 vCPUs (AMD EPYC, Intel Xeon).", "r²SCAN+rVV10 single point of a slab in our DFT code, 5 runs (42 to 90 atoms): 15 to 125 s each on 16 vCPUs (Intel Xeon)."]}